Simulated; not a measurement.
{"property": "how strain changes a point defect's energies", "host": "zinc-blende GaAs", "formula": "GaAs", "defect": "C on a site of As paired with a vacancy of As", "symbol": "C_As–v_As", "method": "Plane-wave PAW DFT, in a supercell of 256 sites with one k-point away from Γ, Gaussian smearing of 0.01 eV and no symmetry, at 0 K and without vibrations, dispersion or spin–orbit coupling. Each charge starts from its own lowest site, structure and spin, which a search of many sites, rebonded shapes and random moves had found in r²SCAN and HSE06, without strain and with an older build. Other low shapes or spins were tried again here, and any that came lower was taken. HSE06 relaxed the atoms to 0.005 eV/Å without strain, and to 0.01 at each strain of the series. DD-r²SCAN and r²SCAN each moved the atoms again, without strain. Each method has its own lattice and elastic constants, and its cutoff's middle is 390 eV in HSE06, 450 eV in DD-r²SCAN and 450 eV in r²SCAN. DD-r²SCAN is a dielectric-dependent global hybrid on r²SCAN, whose 8.6% of exact exchange is the inverse of r²SCAN's optical permittivity. G₀W₀ gives only the slope of the host's gap, on r²SCAN's orbitals and lattice and among 6×6×6 k-points, and warned that its gap or screening isn't converged. Each relaxed cell was searched for lower electronic states. A strained one starts from the unstrained structure and magnetic order, so another form may come lower under strain. Dipoles come from the stress less the perfect supercell's, averaged over the defect's own symmetry. Charged formation energies have Kumagai and Oba's correction, with r²SCAN's static permittivity and its slope in the strain. Their dipoles take the band edge's own slope, in place of the program's estimated offset.", "known_error": "Against measurements, and as a share of their mean size, HSE06 missed the volumes of 12 dopants in Si, Ge, GaAs and diamond by 20% on average, the pressure shifts of 16 levels in Si, Ge, GaAs and InP by 19%, and the traceless dipoles of 6 defects in Si and diamond by 26%, with every clear sign right. Most of those levels' shifts are largely the band's own. No other host was checked, and so no oxide or nitride.", "definitions": "Strain and stress are positive in tension. The conventional cell's a lies along x and its b in the plane of x and y, and tensors are listed as xx, yy, zz, yz, xz and xy. The elastic dipole is minus the formation energy's slope in the strain, with the atoms' chemical potentials fixed. The relaxation volume is that energy's slope in the pressure, where 1 Å³ is 6.24 meV/GPa. It's the crystal's change of volume at a fixed number of sites. An atom's listed neighbours are only its nearest, and may leave out bonds that are over about a tenth longer. So these volumes and the series leave out the new site that a vacancy's atom may take elsewhere, which its formation volume and enthalpy would include. A charged defect's values depend on where its electrons go, and have the Fermi level tied to the valence band's top unless they name the conduction band. Where a strain splits either edge, dipoles and slopes take its mean, while the series takes the highest valence state and the lowest conduction one. Under biaxial strain the crystal is a film on the named plane with a free face, and under uniaxial stress a bar along the named direction with free sides, both by linear elasticity. Slopes are for the printed orientation under each equivalent plane or direction. The series takes at each sign the one that lowers the energy most, as if the defect could turn. Each charge is oriented and turned by itself, so the difference of two charges' printed slopes needn't be a level's.", "notes": ["At the charge -2: In the search this pair lay above its separated parts at every Fermi level, so it isn't bound, and would last only while they can't move."], "host_crystal": {"space_group": "F-43m", "a_b_c_Å": {"HSE06": [5.684, 5.684, 5.684], "DD-r²SCAN": [5.658, 5.658, 5.658], "r²SCAN": [5.668, 5.668, 5.668]}, "volume_per_atom_Å3": {"HSE06": 22.95, "DD-r²SCAN": 22.64, "r²SCAN": 22.76}, "bulk_modulus_GPa": {"HSE06": 72, "DD-r²SCAN": 75, "r²SCAN": 72}, "elastic_constants_in_HSE06_GPa": {"C11": 117, "C12": 50, "C44": 60}, "band_gap_eV": {"HSE06": 1.28, "DD-r²SCAN": 1.4, "r²SCAN": 0.96}, "gap_under_pressure_meV_per_GPa": {"HSE06": 117.0, "DD-r²SCAN": 113.9, "r²SCAN": 110.7, "G₀W₀": 123.9}, "dipole_to_add_per_unit_charge_for_the_conduction_band_in_HSE06_eV": [8.4, 8.4, 8.4, 0.0, 0.0, 0.0]}, "states": [{"charge": 2, "net_spin_μB": 0, "structure_in_HSE06": {"point_group_within_0.04_Å": "m", "in_words": "One C has 4 Ga at 1.97 to 2.09 Å, and lies on a site of As, which in the perfect crystal has 4 neighbours at a mean 2.46 Å. A site of As, which in the perfect crystal has 4 neighbours at a mean 2.46 Å, is empty, with 4 Ga at 2.99 to 3.12 Å from its middle. The host's other largest moves are Ga by 0.75 Å, Ga by 0.55 Å, Ga by 0.53 Å and Ga by 0.53 Å.", "nearest_atoms_Å": ["C 1.46 1.46 0.01", "Ga 0.50 0.50 1.44", "Ga 2.64 0.24 -1.14", "Ga 0.24 2.64 -1.14", "Ga 2.67 2.67 1.20", "Ga -3.17 0.28 -1.74", "Ga 0.28 -3.17 -1.74", "Ga -3.20 -3.20 1.72"]}, "Bader_charges_and_volumes_in_HSE06": "C -1.49 e and 17.8 Å³; the perfect host's As -0.82 e and 29.4 Å³; the perfect host's Ga +0.82 e and 16.5 Å³", "elastic_dipole_eV": {"HSE06": [-1.5, -1.5, -4.1, 0.3, 0.3, 1.9], "DD-r²SCAN": [-1.7, -1.7, -4.3, 0.3, 0.3, 2.0], "r²SCAN": [-1.5, -1.5, -4.1, 0.3, 0.3, 1.9]}, "relaxation_volume_Å3": {"HSE06": -5.2, "DD-r²SCAN": -5.5, "r²SCAN": -5.3}, "relaxation_volume_with_the_Fermi_level_at_the_conduction_band_Å3": {"HSE06": 32.3, "DD-r²SCAN": 31.0, "r²SCAN": 30.1}, "slopes_of_the_formation_energy": {"meV_per_%_of_biaxial_strain": {"(0 0 1)": {"HSE06": -5, "DD-r²SCAN": -3, "r²SCAN": -4}, "(0 1 0), (1 0 0)": {"HSE06": 43, "DD-r²SCAN": 46, "r²SCAN": 44}}, "meV_per_%_of_strain_under_uniaxial_stress": {"[1 1 0]": {"HSE06": -22, "DD-r²SCAN": -21, "r²SCAN": -22}, "[1 -1 0], [0 1 1], [1 0 1]": {"HSE06": 18, "DD-r²SCAN": 19, "r²SCAN": 18}, "[1 0 -1], [0 1 -1]": {"HSE06": 24, "DD-r²SCAN": 25, "r²SCAN": 24}}}}, {"charge": 0, "net_spin_μB": 0, "structure_in_HSE06": {"point_group_within_0.04_Å": "1", "in_words": "One C has 4 Ga at 1.98 to 2.07 Å, and lies on a site of As, which in the perfect crystal has 4 neighbours at a mean 2.46 Å. A site of As, which in the perfect crystal has 4 neighbours at a mean 2.46 Å, is empty, with 2 Ga at 2.00 to 2.04 Å, 1 Ga at 2.85 Å and 1 Ga at 3.06 Å from its middle. The host's other largest moves are Ga by 0.70 Å, Ga by 0.56 Å, Ga by 0.50 Å and Ga by 0.42 Å.", "nearest_atoms_Å": ["C 1.45 1.45 0.01", "Ga 0.47 0.46 1.41", "Ga -2.50 -2.82 1.00", "Ga -0.38 -2.81 -1.09", "Ga 0.23 2.63 -1.15", "Ga 2.56 0.20 -1.18", "Ga 2.66 2.65 1.19", "Ga -3.08 0.19 -1.66"]}, "Bader_charges_and_volumes_in_HSE06": "C -1.49 e and 17.6 Å³", "elastic_dipole_eV": {"HSE06": [-16.4, -12.2, -19.0, 0.6, 5.9, 2.1], "DD-r²SCAN": [-16.7, -12.5, -19.4, 0.6, 5.9, 2.1], "r²SCAN": [-16.3, -12.3, -18.9, 0.6, 5.7, 2.1]}, "relaxation_volume_Å3": {"HSE06": -35.3, "DD-r²SCAN": -34.7, "r²SCAN": -35.0}, "slopes_of_the_formation_energy": {"meV_per_%_of_biaxial_strain": {"(0 0 1)": {"HSE06": 125, "DD-r²SCAN": 126, "r²SCAN": 125}, "(0 1 0)": {"HSE06": 251, "DD-r²SCAN": 254, "r²SCAN": 247}, "(1 0 0)": {"HSE06": 173, "DD-r²SCAN": 176, "r²SCAN": 173}}, "meV_per_%_of_strain_under_uniaxial_stress": {"[1 1 0]": {"HSE06": 40, "DD-r²SCAN": 41, "r²SCAN": 40}, "[1 -1 0]": {"HSE06": 83, "DD-r²SCAN": 83, "r²SCAN": 82}, "[1 0 -1]": {"HSE06": 183, "DD-r²SCAN": 185, "r²SCAN": 179}, "[0 1 1]": {"HSE06": 79, "DD-r²SCAN": 81, "r²SCAN": 79}, "[0 1 -1]": {"HSE06": 90, "DD-r²SCAN": 92, "r²SCAN": 91}, "[1 0 1]": {"HSE06": 63, "DD-r²SCAN": 65, "r²SCAN": 64}}}}, {"charge": -2, "net_spin_μB": 0, "structure_in_HSE06": {"point_group_within_0.04_Å": "1", "in_words": "One C has 4 Ga at 2.03 to 2.05 Å, and lies on a site of As, which in the perfect crystal has 4 neighbours at a mean 2.46 Å. A site of As, which in the perfect crystal has 4 neighbours at a mean 2.46 Å, is empty, with 3 Ga at 1.97 to 2.04 Å and 1 Ga at 2.46 Å from its middle. The host's other largest moves are Ga by 0.81 Å, Ga by 0.66 Å, Ga by 0.63 Å and Ga by 0.59 Å.", "nearest_atoms_Å": ["C 0.03 1.46 -1.41", "Ga 0.87 0.09 2.21", "Ga -1.19 2.58 -2.58", "Ga -0.99 -2.96 2.40", "Ga 1.16 0.20 -2.53", "Ga 0.98 -2.93 0.42", "Ga 1.24 2.66 -0.28", "Ga -0.93 0.36 0.03"]}, "Bader_charges_and_volumes_in_HSE06": "C -1.49 e and 17.1 Å³", "elastic_dipole_eV": {"HSE06": [-26.6, -12.6, -27.5, -1.4, 0.8, 0.4], "DD-r²SCAN": [-26.9, -12.5, -27.9, -1.4, 0.8, 0.4], "r²SCAN": [-26.3, -12.5, -27.2, -1.4, 0.7, 0.4]}, "relaxation_volume_Å3": {"HSE06": -49.4, "DD-r²SCAN": -48.0, "r²SCAN": -48.7}, "relaxation_volume_with_the_Fermi_level_at_the_conduction_band_Å3": {"HSE06": -86.9, "DD-r²SCAN": -84.5, "r²SCAN": -84.2}, "slopes_of_the_formation_energy": {"meV_per_%_of_biaxial_strain": {"(0 0 1)": {"HSE06": 158, "DD-r²SCAN": 156, "r²SCAN": 156}, "(0 1 0)": {"HSE06": 434, "DD-r²SCAN": 441, "r²SCAN": 428}, "(1 0 0)": {"HSE06": 175, "DD-r²SCAN": 174, "r²SCAN": 173}}, "meV_per_%_of_strain_under_uniaxial_stress": {"[1 1 0]": {"HSE06": 73, "DD-r²SCAN": 72, "r²SCAN": 72}, "[1 -1 0]": {"HSE06": 82, "DD-r²SCAN": 81, "r²SCAN": 81}, "[1 0 -1]": {"HSE06": 221, "DD-r²SCAN": 225, "r²SCAN": 218}, "[0 1 1]": {"HSE06": 100, "DD-r²SCAN": 99, "r²SCAN": 99}, "[0 1 -1]": {"HSE06": 71, "DD-r²SCAN": 71, "r²SCAN": 71}, "[1 0 1]": {"HSE06": 204, "DD-r²SCAN": 209, "r²SCAN": 203}}}}], "levels": [{"transition": "(+2/0)", "above_the_valence_band_eV": {"HSE06": 0.32, "DD-r²SCAN": 0.22, "r²SCAN": 0.02}, "growth_of_its_distance_from_the_valence_band_meV_per_GPa": {"HSE06": -94, "DD-r²SCAN": -91, "r²SCAN": -93}, "growth_of_its_distance_from_the_conduction_band_meV_per_GPa": {"HSE06": 211, "DD-r²SCAN": 205, "r²SCAN": 203}}, {"transition": "(0/-2)", "above_the_valence_band_eV": {"HSE06": 1.14, "DD-r²SCAN": 1.09, "r²SCAN": 0.88}, "growth_of_its_distance_from_the_valence_band_meV_per_GPa": {"HSE06": -44, "DD-r²SCAN": -42, "r²SCAN": -43}, "growth_of_its_distance_from_the_conduction_band_meV_per_GPa": {"HSE06": 161, "DD-r²SCAN": 156, "r²SCAN": 153}}], "agreement_of_the_methods": "Each of the defect's volumes and slopes has 3 methods. Of the 31 that aren't close to zero, they agree on every sign, and their range is a median 3% of the largest size. They agree on the order of the charges' volumes.", "series_in_HSE06": {"hydrostatic_pressure": {"volume_change_%": [-1.5, 0.0, 1.5], "pressure_GPa": [1.12, 0.0, -1.04], "band_gap_eV": [1.413, 1.285, 1.158], "charge_+2": {"change_in_formation_energy_meV": [-42, 0, 32], "the_same_at_the_conduction_band_meV": [214, 0, -221], "mean_distance_from_C_to_its_4_nearest_Ga_Å": [2.029, 2.039, 2.049], "mean_distance_from_an_empty_site_of_As_to_its_neighbours_Å": [2.999, 3.029, 3.058]}, "charge_0": {"change_in_formation_energy_meV": [-250, 0, 227], "mean_distance_from_C_to_its_4_nearest_Ga_Å": [2.029, 2.038, 2.047], "mean_distance_from_an_empty_site_of_As_to_its_neighbours_Å": [2.449, 2.486, 2.523]}, "charge_-2": {"change_in_formation_energy_meV": [-347, 0, 318], "mean_distance_from_C_to_its_4_nearest_Ga_Å": [2.031, 2.039, 2.048], "mean_distance_from_an_empty_site_of_As_to_its_neighbours_Å": [2.101, 2.127, 2.155]}, "(+2/0)_above_the_valence_band_eV": [0.213, 0.317, 0.414], "(0/-2)_above_the_valence_band_eV": [1.091, 1.14, 1.185], "notes": ["At +1.5%, (0/-2) lies in the conduction band, so the charge -2 isn't stable in the gap there, though the supercell holds it."]}, "biaxial_strain_on_(0 0 1)_unless_another_is_named": {"strain_%": [-2.0, -1.0, 0.0, 1.0, 2.0], "stress_GPa": [-2.67, -1.29, 0.0, 1.2, 2.32], "volume_change_per_unit_strain": 1.15, "band_gap_eV": [1.392, 1.342, 1.285, 1.114, 0.947], "rise_of_the_valence_top_beyond_its_mean_slope_meV": [82, 39, 0, 72, 141], "what_spin–orbit_coupling_would_add_to_that_rise_meV": [1, 1, 0, -29, -48], "charge_+2": {"plane": ["(0 1 0)", "(0 1 0)", null, "(0 0 1)", "(0 0 1)"], "change_in_formation_energy_meV": [20, 20, 0, 129, 229], "the_same_at_the_conduction_band_meV": [235, 135, 0, -213, -446], "mean_distance_from_C_to_its_4_nearest_Ga_Å": [2.022, 2.03, 2.039, 2.044, 2.05], "mean_distance_from_an_empty_site_of_As_to_its_neighbours_Å": [2.984, 3.007, 3.029, 3.053, 3.078]}, "charge_0": {"plane": ["(0 1 0)", "(0 1 0)", null, "(0 0 1)", "(0 0 1)"], "change_in_formation_energy_meV": [-567, -267, 0, 112, 203], "mean_distance_from_C_to_its_4_nearest_Ga_Å": [2.022, 2.03, 2.038, 2.043, 2.049], "mean_distance_from_an_empty_site_of_As_to_its_neighbours_Å": [2.456, 2.469, 2.486, 2.52, 2.552]}, "charge_-2": {"plane": ["(0 1 0)", "(0 1 0)", null, "(0 0 1)", "(0 0 1)"], "change_in_formation_energy_meV": [-1114, -532, 0, 7, 4], "mean_distance_from_C_to_its_4_nearest_Ga_Å": [2.025, 2.032, 2.039, 2.045, 2.051], "mean_distance_from_an_empty_site_of_As_to_its_neighbours_Å": [2.107, 2.116, 2.127, 2.152, 2.177]}, "(+2/0)_above_the_valence_band_eV": [0.023, 0.173, 0.317, 0.309, 0.304], "(0/-2)_above_the_valence_band_eV": [0.866, 1.008, 1.14, 1.087, 1.04], "notes": ["At +2%, (0/-2) lies in the conduction band, so the charge -2 isn't stable in the gap there, though the supercell holds it."]}, "uniaxial_stress_along_[1 1 0]_unless_another_is_named": {"strain_%": [-1.0, 0.0, 1.0], "stress_GPa": [-1.25, 0.0, 1.19], "volume_change_per_unit_strain": 0.56, "band_gap_eV": [1.27, 1.285, 1.2], "rise_of_the_valence_top_beyond_its_mean_slope_meV": [59, 0, 34], "what_spin–orbit_coupling_would_add_to_that_rise_meV": [-24, 0, -7], "charge_+2": {"direction": ["[1 0 -1]", null, "[1 1 0]"], "change_in_formation_energy_meV": [88, 0, 41], "the_same_at_the_conduction_band_meV": [59, 0, -128], "mean_distance_from_C_to_its_4_nearest_Ga_Å": [2.035, 2.039, 2.04], "mean_distance_from_an_empty_site_of_As_to_its_neighbours_Å": [3.017, 3.029, 3.042]}, "charge_0": {"direction": ["[1 0 -1]", null, "[1 1 0]"], "change_in_formation_energy_meV": [-191, 0, 34], "mean_distance_from_C_to_its_4_nearest_Ga_Å": [2.034, 2.038, 2.039], "mean_distance_from_an_empty_site_of_As_to_its_neighbours_Å": [2.486, 2.486, 2.503]}, "charge_-2": {"direction": ["[1 0 -1]", null, "[0 1 -1]"], "change_in_formation_energy_meV": [-348, 0, -5], "mean_distance_from_C_to_its_4_nearest_Ga_Å": [2.036, 2.039, 2.041], "mean_distance_from_an_empty_site_of_As_to_its_neighbours_Å": [2.123, 2.127, 2.141]}, "(+2/0)_above_the_valence_band_eV": [0.178, 0.317, 0.313], "(0/-2)_above_the_valence_band_eV": [1.061, 1.14, 1.121]}}, "run_times": ["r²SCAN relaxation and search for lower states of the perfect supercell, in the DFT code (256 atoms): 281 s on 32 vCPUs (AMD EPYC).", "r²SCAN relaxation, in the DFT code, 6 runs (255 atoms): 191 to 731 s each on 16 vCPUs (AMD EPYC, Intel Xeon).", "HSE06 relaxation and search for lower states of the perfect supercell, in the DFT code (256 atoms): 90 s on one H200.", "HSE06 relaxation and search for lower states, in the DFT code, 3 runs (255 atoms): 90 to 95 s each on one H200.", "HSE06 relaxations and searches for lower states under strain of the perfect supercell, in the DFT code, 6 runs (256 atoms): 166 to 315 s each on one H200.", "HSE06 relaxations and searches for lower states under strain, in the DFT code, 3 runs (255 atoms): 673 to 696 s each on one H200.", "DD-r²SCAN relaxation and search for lower states of the perfect supercell, in the DFT code (256 atoms): 122 s on one H200.", "DD-r²SCAN relaxation and search for lower states, in the DFT code, 3 runs (255 atoms): 118 to 121 s each on one H200.", "r²SCAN relaxation and search for lower states, in the DFT code, 3 runs (255 atoms): 307 to 551 s each on 32 vCPUs (AMD EPYC, Intel Xeon)."]}